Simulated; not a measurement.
{"series": "On LiF(100), one Li atom takes one N₂H₄ after another", "what_changes": "their number", "about": "These values are gathered from the members' own records, and the series may have further members that aren't given here. A pair of members is compared in the methods that have both. The methods disagree on it if two put it in opposite orders, each by more than any stated margin, and it's otherwise too close to tell if one is within that margin. Signs are counted likewise. A percentage is null where the mean size is within the margin. Agreement between methods doesn't show that they're right.", "quantities": [{"quantity": "the energy of the whole removal from this site, in eV", "methods_and_checks": ["A model of a step in thermal atomic layer etching. Materials and reagents are varied systematically, so this pair needn't be a known or workable etch. Each value is the energy of its equation's right side less the left, so a large positive one is a very unfavourable step. What isn't in square brackets is a gas. Each gas is the one written molecule, though some would condense or form dimers, as those of Al and Ga do strongly. Plane-wave PAW DFT, with no zero-point terms. Learned potentials proposed the structures, r²SCAN+rVV10 converged them, and any other method is a single point on those. RPBE has no dispersion term, so can put a state that dispersion binds, as it does a large adsorbed molecule, far too high. This sort of step hasn't been checked against measurements on surfaces. With two or more ligands on the atom, one search alone can miss a far lower form. "], "members": [{"member": "1", "note": "[surface] + N₂H₄ → [vacancy] + LiF(N₂H₄).", "r²SCAN+rVV10": 3.13, "HSE06-D3(BJ)": 3.19, "rev-vdW-DF2": 2.8, "RPBE": 2.39, "ωB97M-V": 3.06}, {"member": "2", "note": "[surface] + 2 N₂H₄ → [vacancy] + LiF(N₂H₄)₂.", "r²SCAN+rVV10": 2.18, "HSE06-D3(BJ)": 2.29, "rev-vdW-DF2": 1.94, "RPBE": 1.73, "ωB97M-V": 2.17}], "agreement": {"margin": 0.03, "all methods but RPBE": {"on_each_member's_sign": {"agree": 2, "disagree": 0}, "on_each_pair's_order": {"agree": 1, "disagree": 0}}, "all methods": {"on_each_member's_sign": {"agree": 2, "disagree": 0}, "on_each_pair's_order": {"agree": 1, "disagree": 0}}, "HSE06-D3(BJ) against r²SCAN+rVV10": {"on_each_member's_sign": {"agree": 2, "disagree": 0}, "on_each_pair's_order": {"agree": 1, "disagree": 0}, "mean_difference": 0.085, "mean_absolute_difference_as_percent_of_the_mean_size": 3.2, "mean_absolute_difference_in_changes_between_members_as_percent_of_their_mean_size": 5.3}, "rev-vdW-DF2 against r²SCAN+rVV10": {"on_each_member's_sign": {"agree": 2, "disagree": 0}, "on_each_pair's_order": {"agree": 1, "disagree": 0}, "mean_difference": -0.285, "mean_absolute_difference_as_percent_of_the_mean_size": 10.7, "mean_absolute_difference_in_changes_between_members_as_percent_of_their_mean_size": 9.5}, "ωB97M-V against r²SCAN+rVV10": {"on_each_member's_sign": {"agree": 2, "disagree": 0}, "on_each_pair's_order": {"agree": 1, "disagree": 0}, "mean_difference": -0.04, "mean_absolute_difference_as_percent_of_the_mean_size": 1.5, "mean_absolute_difference_in_changes_between_members_as_percent_of_their_mean_size": 6.3}, "RPBE against r²SCAN+rVV10": {"on_each_member's_sign": {"agree": 2, "disagree": 0}, "on_each_pair's_order": {"agree": 1, "disagree": 0}, "mean_difference": -0.595, "mean_absolute_difference_as_percent_of_the_mean_size": 22.4, "mean_absolute_difference_in_changes_between_members_as_percent_of_their_mean_size": 30.5}}}, {"quantity": "the energy of the whole removal from the bulk crystal, in eV", "methods_and_checks": ["A model of a step in thermal atomic layer etching. Materials and reagents are varied systematically, so this pair needn't be a known or workable etch. Each value is the energy of its equation's right side less the left, so a large positive one is a very unfavourable step. What isn't in square brackets is a gas. Each gas is the one written molecule, though some would condense or form dimers, as those of Al and Ga do strongly. Plane-wave PAW DFT, with no zero-point terms. Learned potentials proposed the structures, r²SCAN+rVV10 converged them, and any other method is a single point on those. RPBE has no dispersion term, so can put a state that dispersion binds, as it does a large adsorbed molecule, far too high. This sort of step hasn't been checked against measurements on surfaces. With two or more ligands on the atom, one search alone can miss a far lower form. "], "members": [{"member": "1", "note": "[Li's share of the crystal] + N₂H₄ → LiF(N₂H₄).", "r²SCAN+rVV10": 1.97, "HSE06-D3(BJ)": 2.09, "rev-vdW-DF2": 1.74, "RPBE": 1.47, "ωB97M-V": 1.92}, {"member": "2", "note": "[Li's share of the crystal] + 2 N₂H₄ → LiF(N₂H₄)₂.", "r²SCAN+rVV10": 1.02, "HSE06-D3(BJ)": 1.19, "rev-vdW-DF2": 0.88, "RPBE": 0.82, "ωB97M-V": 1.03}], "agreement": {"margin": 0.03, "all methods but RPBE": {"on_each_member's_sign": {"agree": 2, "disagree": 0}, "on_each_pair's_order": {"agree": 1, "disagree": 0}}, "all methods": {"on_each_member's_sign": {"agree": 2, "disagree": 0}, "on_each_pair's_order": {"agree": 1, "disagree": 0}}, "HSE06-D3(BJ) against r²SCAN+rVV10": {"on_each_member's_sign": {"agree": 2, "disagree": 0}, "on_each_pair's_order": {"agree": 1, "disagree": 0}, "mean_difference": 0.145, "mean_absolute_difference_as_percent_of_the_mean_size": 9.7, "mean_absolute_difference_in_changes_between_members_as_percent_of_their_mean_size": 5.3}, "rev-vdW-DF2 against r²SCAN+rVV10": {"on_each_member's_sign": {"agree": 2, "disagree": 0}, "on_each_pair's_order": {"agree": 1, "disagree": 0}, "mean_difference": -0.185, "mean_absolute_difference_as_percent_of_the_mean_size": 12.4, "mean_absolute_difference_in_changes_between_members_as_percent_of_their_mean_size": 9.5}, "ωB97M-V against r²SCAN+rVV10": {"on_each_member's_sign": {"agree": 2, "disagree": 0}, "on_each_pair's_order": {"agree": 1, "disagree": 0}, "mean_difference": -0.02, "mean_absolute_difference_as_percent_of_the_mean_size": 2.0, "mean_absolute_difference_in_changes_between_members_as_percent_of_their_mean_size": 6.3}, "RPBE against r²SCAN+rVV10": {"on_each_member's_sign": {"agree": 2, "disagree": 0}, "on_each_pair's_order": {"agree": 1, "disagree": 0}, "mean_difference": -0.35, "mean_absolute_difference_as_percent_of_the_mean_size": 23.4, "mean_absolute_difference_in_changes_between_members_as_percent_of_their_mean_size": 31.6}}}]}